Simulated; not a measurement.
{"reaction": "WCl5 + SiH3NHSiH3 → W(N(SiH3)2)Cl4 + HCl", "site": "SiH3NHSiH3 stands for an imide bridge. The surface is silicon nitride.", "what": "Exchange. It breaks W–Cl and H–N, and makes W–N and H–Cl.", "about": "In area-selective deposition, unwanted growth often starts at a few sites or flaws of the surface that should stay bare. This is one first reaction at such a site, of a precursor, a fragment of one, an inhibitor, a co-reactant or a by-product. The second reactant is a small molecule that stands for one site of a surface, and its other groups only cap the bonds that would go on into the solid. It's free in the gas, so it lacks the solid's stiffness, crowding and neighbouring sites, and a cap that bends round and binds can set a value or a trend. Each molecule is taken as a monomer, though some dimerise, as many of Al's do. The entropies and rates are those of two free molecules, so they don't give a chance of sticking to a surface. The reaction was listed by rule, so the same pair may react faster in another way, and its molecules may never have been made. A complex may be held by a cap, and needn't be the lowest. Formulas show which atoms were joined at the start, and no multiple bonds.", "method": {"program": "PySCF 2.15.1, in Gaussian basis sets with density fitting. Elements beyond Kr have scalar-relativistic core potentials, and lighter ones no relativity.", "search": "The learned potential OrbMol-v2 searched each molecule's shapes, conformers and spins. It sought the path from random guesses with the bonds half made, and by drawing the free molecules together, and followed each saddle down on both sides. Isomers of one complex are taken to interconvert freely.", "structures": "The lowest few forms of each molecule and the lowest path's saddles were relaxed in ωB97X-D3(BJ), in def2-TZVP with def2-SVP on C and H. So were that path's intermediates, and the reactants' complex and the deepest one where the potential binds them by over 34 kJ/mol, in one whole spin. That functional also gave the harmonic vibrations (by finite differences), the dipoles, the Mayer bond orders and the Hirshfeld charges, whose free atoms are spherical, spin-restricted Hartree–Fock ones. A structure that is marked as repeated is ωB97X-V's instead, as are its vibrations.", "energies": "Single points on those structures in def2-TZVPD, with no counterpoise correction. ωB97M-V is the main method, and each molecule has the spin that is lowest in it. Open shells are unrestricted, and so is a singlet saddle, pair's complex or molecule with a partly filled d shell, where ωB97X-D3(BJ) finds that lower. Those states were tested for stability only in that functional, from which the others start. The d⁰ molecules of Cr, Ru and Os were tested too, unless a doubt says otherwise, but are taken as open shells only where all four functionals prefer that by 8 kJ/mol or more, since exact exchange favours it. Other singlet molecules are restricted and untested. r²SCAN has no exact exchange, and usually puts barriers too low. Spin–orbit coupling is left out, but for the levels of free O, OH and halogen atoms, which are from separate first-order PBE0 runs in our DFT code.", "thermal_terms": "Ideal gases at 1 bar, of rigid rotors with unscaled harmonic vibrations, each in one conformer. The entropy of modes under about 100 cm⁻¹ is damped by Grimme's formula. All the methods share these terms.", "rates": "Transition-state theory from the free reactants over each saddle, with Eckart's tunnelling. That is in series with their meeting, as hard spheres 5 Å across, and with the products' parting, by detailed balance with such a meeting (or for a single product, with its falling apart at kT/h). They're forward rates, in the limit of high pressure, with any complex in a steady state. An error of 10 kJ/mol changes one eightfold at 300 °C. The shared entropies' error can be tenfold too, and isn't in the spread."}, "known_errors": ["Against measurements on small molecules, ωB97M-V missed three of our five marks. Its reaction enthalpies are off by 7 kJ/mol on average (8%) in 27 cases with no transition metal, which passed, and by 20 (24%) in 14 with one, which missed. Its 16 rates of abstraction are off threefold on average, which passed. Its 12 other rates are off twentyfold, and their changes between like cases by 106%, which missed. The worst are its only two of transition metals: Ti(NMe2)4 with NH3 is ten million times too slow, for no known reason, and Fe(CO)4 with H2, which changes spin, 20,000 times too fast. Its 20 activation energies are off by 7 kJ/mol (42%), which missed. In that order CCSD(T), which lacks that Ti case, is off by 6%, 16%, elevenfold, eightfold and 21%. Four more cases have no calculated rate. Nearly all the rates are of silanes and germanes, and none is of Mo, W, Ru, Rh or Ir, nor of an exchange between centres, a silylation, an addition to an oxo or a transfer of O.", "In 47 random cases with a rate, most of them small, a separate search from other random starts gave one over ten times higher in 1 (2%), by 300,000 times, and over ten times lower in 2.", "DFT refines only the potential's lowest saddle for a stage, unless that fails. ", "No site's model was checked against a measurement on a surface. So a small difference between two sites may be chance."], "molecules": {"WCl5": {"spin": "doublet", "reacting_bonds": ["W–Cl 2.30 Å, order 1.10"], "charges_e": ["W +0.51"], "dipole_D": 0.77, "symmetry_number": 6}, "SiH3NHSiH3": {"spin": "singlet", "reacting_bonds": ["H–N 1.01 Å, order 0.91"], "dipole_D": 0.92, "symmetry_number": 2}, "W(N(SiH3)2)Cl4": {"spin": "doublet", "reacting_bonds": ["W–N 1.85 Å, order 1.31"], "charges_e": ["W +0.56"], "dipole_D": 4.29, "symmetry_number": 2}, "HCl": {"spin": "singlet", "reacting_bonds": ["H–Cl 1.28 Å, order 0.99"], "dipole_D": 1.26, "symmetry_number": 1}}, "reaction_enthalpy_at_298_K_kJ_mol": {"ωB97M-V": -24.3, "PW6B95-D3(BJ)": -20.1, "PBE0-D3(BJ)": -17.7, "r²SCAN-D4": -8.1, "range": "16.2 kJ/mol, 92% of their mean size", "signs": "agree"}, "of_which_zero_point_kJ_mol": -7.3, "reaction_entropy_at_298_K_J_mol_K": -37.1, "ωB97M-V_reaction_free_energy_at_1_bar_kJ_mol": {"100 °C": -10.7, "200 °C": -7.7, "300 °C": -5.0, "400 °C": -2.4}, "paths": [{"whole_spin": "doublet", "tries": 128, "path": "The lowest found. A lower one may exist.", "stages": [{"repeated": "So it was repeated in ωB97X-V, which gave any structure and vibrations here.", "saddle_between": "the reactants' complex and the products' complex, by descents on the potential, whose saddle is like this one", "imaginary_mode_cm-1": "826i", "enthalpy_over_the_free_reactants_at_298_K_kJ_mol": {"ωB97M-V": 22.0, "PW6B95-D3(BJ)": 19.7, "PBE0-D3(BJ)": 14.5, "r²SCAN-D4": 18.9, "range": "7.5 kJ/mol, 40% of their mean size", "signs": "agree"}, "of_which_zero_point_kJ_mol": -7.2, "entropy_at_298_K_J_mol_K": -191.9, "parting": ["W–Cl 2.71 Å, order 0.45", "H–N 1.47 Å, order 0.23"], "forming": ["W–N 2.03 Å, order 0.85", "H–Cl 1.44 Å, order 0.66"], "charge_on_the_first_reactants_atoms_e": 0.0, "spin_on_them": 0.99, "structure_Å": "W 0.00 0.00 0.00; Cl -2.04 0.00 -1.78; Cl 1.15 -1.26 -1.58; Cl 0.51 1.92 -1.07; Cl -1.20 1.20 1.59; Cl 1.66 -0.31 1.49; Si -0.51 -3.25 0.16; H -1.30 -4.11 1.08; H -0.70 -3.71 -1.23; H 0.90 -3.29 0.59; N -1.21 -1.60 0.34; H -1.85 -1.11 -0.88; Si -2.64 -1.56 1.43; H -3.51 -0.44 1.04; H -3.37 -2.83 1.19; H -2.19 -1.50 2.84"}], "lowest_complexes_found": [{"what": "the reactants' complex", "enthalpy_over_the_free_reactants_at_298_K_kJ_mol": {"ωB97M-V": -77.3, "PW6B95-D3(BJ)": -78.8, "PBE0-D3(BJ)": -76.1, "r²SCAN-D4": -65.8, "range": "13.0 kJ/mol, 17% of their mean size", "signs": "agree"}, "entropy_at_298_K_J_mol_K": -191.3, "parting": ["W–Cl 2.29 Å, order 1.11", "H–N 1.02 Å, order 0.88"], "forming": ["W–N 2.27 Å, order 0.43", "H–Cl 2.56 Å, order 0.00"], "charge_on_the_first_reactants_atoms_e": -0.12, "spin_on_them": 0.97}]}], "rates": {"°C": [100, 200, 300, 400], "log10_rate_constant_cm3_per_molecule_and_s": {"ωB97M-V": [-19.3, -18.4, -17.8, -17.3], "PW6B95-D3(BJ)": [-18.9, -18.1, -17.6, -17.1], "PBE0-D3(BJ)": [-18.2, -17.6, -17.1, -16.7], "r²SCAN-D4": [-18.8, -18.1, -17.5, -17.0], "range": [1.1, 0.8, 0.7, 0.6]}, "ωB97M-V_log10_chance_per_collision": [-9.7, -8.9, -8.3, -7.9], "ωB97M-V_limited_at_300_°C_by": "a saddle", "ωB97M-V_tunnelling_factor_at_the_highest_saddle": [1.6, 1.3, 1.2, 1.2]}, "doubts": ["An open 5d shell has strong spin–orbit coupling, which is left out, and can move these energies by tens of kJ/mol."], "run_times": ["search over shapes, conformers and spins, with the learned potential OrbMol-v2, 4 runs (2 to 14 atoms): 10 to 48 s each on 4 vCPUs (AMD EPYC, Intel Xeon).", "ωB97X-D3(BJ) relaxations and vibrations, and single points in four functionals, in PySCF, 2 runs (6 to 14 atoms): 1,793 to 5,261 s each on 16 vCPUs (AMD EPYC).", "ωB97X-D3(BJ) relaxations and vibrations, and single points in four functionals, in PySCF, 2 runs (2 to 10 atoms): 8 to 154 s each on 4 vCPUs (AMD EPYC, Intel Xeon).", "search for a reaction's path, with the learned potential OrbMol-v2, 2 runs (16 atoms): 318 to 333 s each on 16 vCPUs (AMD EPYC).", "ωB97X-D3(BJ) saddle search and vibrations, and single points in four functionals, in PySCF (16 atoms): 5,881 s on 16 vCPUs (AMD EPYC).", "ωB97X-V saddle search and vibrations, and single points in four functionals, in PySCF (16 atoms): 3,038 s on 32 vCPUs (Intel Xeon).", "ωB97X-D3(BJ) relaxation of a complex, its vibrations, and single points in four functionals, in PySCF (16 atoms): 3,804 s on 16 vCPUs (AMD EPYC)."]}